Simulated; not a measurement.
{"formula": "MgNi4Si2", "space_group": "I4/mcm", "property": "plasma frequency and Fermi velocity", "method": {"name": "r²SCAN", "program": "The DFT code and BoltzTraP2 26.3.1", "known_error": "In our tests on 28 metals, its plasma frequencies missed the measured ones by 13% in the median and were mostly too high, most of all in the magnets Fe and FeSn, at 1.7 and 2.6 times the measured."}, "notes": ["BoltzTraP2 interpolated the bands from 726 irreducible k-points. The sums over the Fermi surface are at 300 K, without spin–orbit coupling. The plasma frequency is Drude's, unscreened. All electrons are taken to have one mean free path λ, which isn't calculated. Correlations that make electrons heavier are left out."], "structure": {"cell": {"a": 6.848, "c": 7.432}, "sites": [["Mg", "4a", 0, 0, 0.25], ["Ni", "16l", 0.1462, 0.6462, 0.1604], ["Si", "8h", 0.3492, 0.8492, 0]], "relaxed_in": "r²SCAN", "starting_structure": "a guess, made by putting other elements into a structure that a learned potential had relaxed, and scaling its cell"}, "values": {"plasma_frequency_eV": 4.13, "rms_fermi_velocity_1e5_m_per_s": 4.29, "resistivity_times_mean_free_path_1e-16_ohm_m2": 13.2, "lowest_plasma_frequency_eV": 3.94, "highest_plasma_frequency_eV": 4.47, "resistivity_times_mean_free_path_along_best_axis_1e-16_ohm_m2": 10.5, "resistivity_times_mean_free_path_along_worst_axis_1e-16_ohm_m2": 15.1}, "ground_state": {"method": "r²SCAN", "program": "dft", "energy_above_hull_meV_per_atom": 85, "magnetic_order": "none"}, "notes_on_the_results": {"notes": ["The plasma frequency is 3.94 eV in the ab plane and 4.47 along c, with a root mean square of 4.13. On their own k-mesh, these sums have 0.44 states per eV and atom at the Fermi level.", "The resistivity times λ is 15.1 × 10⁻¹⁶ Ω m² in the ab plane and 10.5 along c, with a harmonic mean of 13.2."]}, "run_times": {"this_property": ["r²SCAN single point with band energies (14 atoms, 256 k-points, bands at 59 k-points): 20 s on 4 vCPUs (AMD EPYC).", "r²SCAN single point with band energies, 6 runs (14 atoms, 256 k-points): from 15 s (bands at 126 k-points) to 48 s (bands at 320 k-points) on 16 vCPUs (AMD EPYC), summing to 2.6 min.", "BoltzTraP2, band interpolation and Boltzmann transport, 4 runs (14 atoms, 7 bands): from 6 s (126 irreducible k-points) to 9 s (726 irreducible k-points) on 4 vCPUs (AMD EPYC), summing to 29 s.", "Together these used 44 vCPU-minutes."]}}